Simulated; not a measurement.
{"property": "how strain changes a point defect's energies", "host": "3C-SiC", "formula": "SiC", "defect": "Al on a site of Si paired with P on a site of Si", "symbol": "Al_Si–P_Si", "method": "Plane-wave PAW DFT, in a supercell of 256 sites with one k-point away from Γ, Gaussian smearing of 0.01 eV and no symmetry, at 0 K and without vibrations, dispersion or spin–orbit coupling. Each charge starts from its own lowest site, structure and spin, which a search of many sites, rebonded shapes and random moves had found in r²SCAN and HSE06, without strain and with an older build. HSE06 relaxed the atoms to 0.005 eV/Å without strain, and to 0.01 at each strain of the series. DD-r²SCAN and r²SCAN each moved the atoms again, without strain. Each method has its own lattice and elastic constants, and its cutoff's middle is 390 eV in HSE06, 450 eV in DD-r²SCAN and 450 eV in r²SCAN. DD-r²SCAN is a dielectric-dependent global hybrid on r²SCAN, whose 15.3% of exact exchange is the inverse of r²SCAN's optical permittivity. G₀W₀ gives only the slope of the host's gap, on r²SCAN's orbitals and lattice and among 6×6×6 k-points. Each relaxed cell was searched for lower electronic states. A strained one starts from the unstrained structure and magnetic order, so another form may come lower under strain. Dipoles come from the stress less the perfect supercell's, averaged over the defect's own symmetry.", "known_error": "Against measurements, and as a share of their mean size, HSE06 missed the volumes of 12 dopants in Si, Ge, GaAs and diamond by 20% on average, the pressure shifts of 16 levels in Si, Ge, GaAs and InP by 19%, and the traceless dipoles of 6 defects in Si and diamond by 26%, with every clear sign right. Most of those levels' shifts are largely the band's own. No other host was checked, and so no oxide or nitride.", "definitions": "Strain and stress are positive in tension. The conventional cell's a lies along x and its b in the plane of x and y, and tensors are listed as xx, yy, zz, yz, xz and xy. The elastic dipole is minus the formation energy's slope in the strain, with the atoms' chemical potentials fixed. The relaxation volume is that energy's slope in the pressure, where 1 Å³ is 6.24 meV/GPa. It's the crystal's change of volume at a fixed number of sites. An atom's listed neighbours are only its nearest, and may leave out bonds that are over about a tenth longer. Under biaxial strain the crystal is a film on the named plane with a free face, and under uniaxial stress a bar along the named direction with free sides, both by linear elasticity. Slopes are for the printed orientation under each equivalent plane or direction. The series takes at each sign the one that lowers the energy most, as if the defect could turn.", "notes": [], "host_crystal": {"space_group": "F-43m", "a_b_c_Å": {"HSE06": [4.349, 4.349, 4.349], "DD-r²SCAN": [4.344, 4.344, 4.344], "r²SCAN": [4.357, 4.357, 4.357]}, "volume_per_atom_Å3": {"HSE06": 10.28, "DD-r²SCAN": 10.25, "r²SCAN": 10.34}, "bulk_modulus_GPa": {"HSE06": 232, "DD-r²SCAN": 235, "r²SCAN": 226}, "elastic_constants_in_HSE06_GPa": {"C11": 416, "C12": 140, "C44": 259}, "band_gap_eV": {"HSE06": 2.22, "DD-r²SCAN": 2.6, "r²SCAN": 1.72}, "gap_under_pressure_meV_per_GPa": {"HSE06": -2.6, "DD-r²SCAN": -1.9, "r²SCAN": -2.8, "G₀W₀": -0.7}}, "states": [{"charge": 0, "net_spin_μB": 0, "structure_in_HSE06": {"point_group_within_0.04_Å": "m", "in_words": "One P has 4 C at 1.77 to 1.82 Å, and lies on a site of Si, which in the perfect crystal has 4 neighbours at a mean 1.88 Å. One Al has 4 C at 1.97 to 2.01 Å, and lies on a site of Si, which in the perfect crystal has 4 neighbours at a mean 1.88 Å.", "nearest_atoms_Å": ["Al 1.09 0.02 -1.09", "P -1.09 -0.02 1.09", "C -0.09 -1.09 0.09", "C -2.15 -1.04 2.15", "C -2.14 1.05 0.04", "C -0.04 1.05 2.14", "C 2.23 1.14 0.05", "C -0.05 1.14 -2.23", "C 2.22 -1.14 -2.22"]}, "Bader_charges_and_volumes_in_HSE06": "P +2.58 e and 6.3 Å³; Al +2.37 e and 4.1 Å³; the perfect host's C -2.86 e and 16.3 Å³; the perfect host's Si +2.86 e and 4.3 Å³", "elastic_dipole_eV": {"HSE06": [1.5, 0.8, 1.5, 0.0, -0.3, 0.0], "DD-r²SCAN": [1.6, 0.8, 1.6, 0.0, -0.3, 0.0], "r²SCAN": [1.6, 0.9, 1.6, 0.0, -0.3, 0.0]}, "relaxation_volume_Å3": {"HSE06": 0.9, "DD-r²SCAN": 0.9, "r²SCAN": 0.9}, "slopes_of_the_formation_energy": {"meV_per_%_of_biaxial_strain": {"(0 0 1), (1 0 0)": {"HSE06": -12, "DD-r²SCAN": -14, "r²SCAN": -14}, "(0 1 0)": {"HSE06": -25, "DD-r²SCAN": -26, "r²SCAN": -26}}, "meV_per_%_of_strain_under_uniaxial_stress": {"[1 1 0], [1 -1 0], [0 1 1], [0 1 -1]": {"HSE06": -7, "DD-r²SCAN": -7, "r²SCAN": -7}, "[1 0 -1]": {"HSE06": -16, "DD-r²SCAN": -17, "r²SCAN": -17}, "[1 0 1]": {"HSE06": -10, "DD-r²SCAN": -11, "r²SCAN": -11}}}}], "agreement_of_the_methods": "Each of the defect's volumes and slopes has 3 methods. Of the 5 that aren't close to zero, they agree on every sign, and their range is a median 8% of the largest size.", "series_in_HSE06": {"hydrostatic_pressure": {"volume_change_%": [-1.5, 0.0, 1.5], "pressure_GPa": [3.59, 0.0, -3.38], "band_gap_eV": [2.214, 2.224, 2.232], "charge_0": {"change_in_formation_energy_meV": [18, 0, -19], "mean_distance_from_P_to_its_4_nearest_C_Å": [1.801, 1.811, 1.82], "mean_distance_from_Al_to_its_4_nearest_C_Å": [1.966, 1.976, 1.987]}}, "biaxial_strain_on_(0 0 1)_unless_another_is_named": {"strain_%": [-2.0, -1.0, 0.0, 1.0, 2.0], "stress_GPa": [-9.89, -4.78, 0.0, 4.47, 8.65], "volume_change_per_unit_strain": 1.33, "band_gap_eV": [2.02, 2.123, 2.224, 2.052, 1.89], "charge_0": {"plane": ["(0 0 1)", "(0 0 1)", null, "(0 1 0)", "(0 1 0)"], "change_in_formation_energy_meV": [19, 11, 0, -26, -55], "mean_distance_from_P_to_its_4_nearest_C_Å": [1.794, 1.802, 1.811, 1.818, 1.826], "mean_distance_from_Al_to_its_4_nearest_C_Å": [1.958, 1.967, 1.976, 1.986, 1.996]}}, "uniaxial_stress_along_[1 1 0]_unless_another_is_named": {"strain_%": [-1.0, 0.0, 1.0], "stress_GPa": [-5.02, 0.0, 4.76], "volume_change_per_unit_strain": 0.7, "band_gap_eV": [2.122, 2.224, 2.128], "charge_0": {"direction": ["[1 1 0]", null, "[1 0 -1]"], "change_in_formation_energy_meV": [5, 0, -17], "mean_distance_from_P_to_its_4_nearest_C_Å": [1.806, 1.811, 1.814], "mean_distance_from_Al_to_its_4_nearest_C_Å": [1.971, 1.976, 1.982]}}}, "run_times": ["HSE06 relaxation and search for lower states of the perfect supercell, in the DFT code (256 atoms): 32 s on one H200.", "HSE06 relaxation and search for lower states, in the DFT code (256 atoms): 27 s on one H100.", "HSE06 relaxations and searches for lower states under strain of the perfect supercell, in the DFT code, 3 runs (256 atoms): 46 to 72 s each on one H200.", "HSE06 relaxations and searches for lower states under strain of the perfect supercell, in the DFT code, 2 runs (256 atoms): 42 to 48 s each on one H100.", "HSE06 relaxations and searches for lower states under strain, in the DFT code (256 atoms): 189 s on one H100.", "DD-r²SCAN relaxation and search for lower states of the perfect supercell, in the DFT code (256 atoms): 35 s on one H200.", "DD-r²SCAN relaxation and search for lower states, in the DFT code (256 atoms): 35 s on one H100.", "r²SCAN relaxation and search for lower states of the perfect supercell, in the DFT code (256 atoms): 128 s on 8 vCPUs (AMD EPYC).", "r²SCAN relaxation and search for lower states, in the DFT code (256 atoms): 157 s on 8 vCPUs (AMD EPYC 9755)."]}